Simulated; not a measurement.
{"film": "amorphous Ga–Zn oxide (Ga:Zn = 5:1)", "defect": "one H in an oxygen vacancy", "series": "Single H atoms in oxygen vacancies in amorphous Ga–Zn oxide (Ga:Zn = 5:1), from site to site", "method": "Plane-wave PAW DFT in our DFT code, at the one k-point (¼, ¼, ¼) and at the film's own fixed lattice. r²SCAN found the structures, with the middle of a smooth cutoff at 330 eV in the searches and then at 540 eV. HSE06, DD-PBE0 and HISS are single points at those structures, at 510 eV. DD-PBE0 has 1/ε∞ = 0.309 of exact exchange, by the film's calculated ε∞, and HISS is a double range-separated hybrid. An even number of electrons was relaxed without spin, and then tested for a lower magnetic state in r²SCAN, but in the hybrids only at saddles with a narrow gap. \"HSE06, relaxed\" is no single point, but has each structure converged again in HSE06. At each charge DFT relaxed starting structures about the site, and for a full shell that stayed there a learned potential proposed more. The lowest form at the site was taken, which needn't be the lowest in the cell. Where hops were searched, it then settled, step by step, into any lower minimum that it reaches with its electrons kept, either over less than 0.2 eV or, if that minimum is no hop away, by a way no higher than its lowest hop. Values are for the settled form unless they say otherwise. Only forms with the H on metal were searched, and a hydroxyl beside trapped electrons may lie lower. Further electrons count as the defect's if a metal within 4.2 Å of the H has a good share of them, so their trap may be a new bond beside it. Some starts at −1 moved metals or an O by 1 to 3 Å to make room for one, and how fast such a form arises is unknown. The learned potential followed up only the first round of those starts, and only where that gave a new or lower form. A hop moves an O or H by over 1.5 Å to another site, or changes what an H is bonded to. It keeps any trapped electrons at every minimum and saddle on its way, and in r²SCAN has a barrier back of at least 0.15 eV. Its barrier is r²SCAN's highest saddle over the start, with no zero-point energy or correction for images. Where it has several, those within 0.1 eV of that one were tested too, and some lower ones, as where its prefactor is large. Its rate adds the waiting time over any of them that lengthens the wait by a quarter or more in some method. An untested one may still be the slowest. A rate is along that one way, and counts no time in any minimum but the start. A hop's end may fall further. A single hop may be undone, so these aren't the activation energies of diffusion. Climbing-image nudged elastic bands (NEBs) ran towards the likeliest neighbouring minima. A saddle was sought at each hump, and any that converged was relaxed down both sides, until saddles, or NEBs with no hump, joined the two ends, or a few rounds had run. The lowest hops found are given, with each sort of end in turn. Rates are from harmonic transition-state theory with quantum modes and no thermal expansion, times Skodje and Truhlar's tunnelling factor for a parabolic barrier. A prefactor is one saddle's rate divided by exp(−barrier/kT), so it includes the zero-point energy, which the barrier leaves out. Every method's rate has r²SCAN's prefactor, in which any other mode within 15 cm⁻¹ of zero counts as 15. The modes are the whole cell's, at the lower cutoff. Structures and charges are r²SCAN's. In, Ga and Zn count as bonded to O within 2.65, 2.35 and 2.5 Å, and to H within 2.45, 2.2 and 2.25. A bond to O is broken or made if it passes that by 0.15 Å on both sides. Coordinates are in Å from the O, the vacant site, the H or the middle of two H.", "film's_making": "The film is modelled by 8 cubic, periodic and stoichiometric cells of 174 atoms, with no surface and no hydrogen of their own. A learned potential cooled each from a melt, at 10 K/ps from 1,900 to 700 K, at no pressure. r²SCAN relaxed the cells to zero pressure, though a cube keeps a shear stress of about 1 GPa, and aged them: it put a vacancy (neutral, and +2) or a proton at each O, or a hydride beside each metal atom, relaxed, undid that and relaxed again, and kept any form that was over 0.04 eV lower with no O–O or metal–metal bond. A wider search can still find lower ones. A sputtered or ALD film isn't made so, and its structure may differ.", "known_errors": "At 34 sites r²SCAN's search was repeated with twice the effort and another seed. Of their 50 lowest barriers, 37 stayed within 0.05 eV. The rest moved by a median of 24%, and three several-fold, mostly as the defect began in another form. At the full cutoff and with opposite finite differences, 12 hops' r²SCAN prefactors moved by 0.08 of a decade (root mean square; 20%), but the harmonic approximation itself wasn't tested. Converged again in cells eight times as large, in r²SCAN at the lower cutoff, 61 barriers moved by 0.10 eV (root mean square; 12% of their mean), and most where the defect rearranges the film widely. Nine more had saddles whose filled level lay over r²SCAN's conduction edge or within 0.3 eV of it, and at least four of those ionised. Even with their electrons kept at the defect, the nine fell by 25% on average (17% in HSE06 at those structures), and two by over 75%. At the same structures, 31 r²SCAN barriers differed in VASP by 0.05 eV (root mean square; 6%). Against the RPA at the same structures, 36 barriers of defects with H were on average 12% lower in r²SCAN, and 7 to 8% in HSE06 and DD-PBE0, while HISS's scattered by 12%. For 24 of bare vacancies, the root mean square difference was 5% in HSE06 and DD-PBE0, 10% in r²SCAN and 14% in HISS.", "lab_check": "We found no measured barrier or rate that is known to be this defect's, so these values are unchecked. Models of films' anneals and transistors' drift that were built on like calculations have missed their tests against measurements.", "cell": {"atoms": "Ga60 Zn12 O102", "side_Å": 12.89, "film's_density_g/cm³": 5.2}, "site": "cell 2, site 161 (Ga3), an O that was chosen at random, apart from its cell's others, but its defect then led to a lower form of the cell, in which it needn't be a typical one", "charges": [{"charge": "+1", "start": {"vacant_O_site_in_the_perfect_film": {"its_metals_(and_how_many_O_each_has)": "Ga at 1.85 Å (4 O), Ga at 1.87 Å (4 O), Ga at 1.95 Å (5 O)", "Bader_charge_e": -1.32, "electron's_potential_energy_over_the_mean_at_O_eV": 0.0}, "hydrogen_is": "H on metal", "hydrogen": [{"nearest_O_Å": 2.445, "its_metals": "Ga at 1.61 Å (4 O), Ga at 1.98 Å (4 O)", "Bader_charge_e": -0.45}]}, "search": "36 relaxations at neighbouring places, 30 NEBs and 34 saddles", "ionising": "It can give electrons to the conduction band, as it becomes a hydroxyl. In r²SCAN the lowest such way found has its top 2.70 eV over the start. That is only an upper bound, and has no rate, since the band lies well over its true edge at this k-point.", "hops": [{"hop": "from H on metal to a hydroxyl", "saddles_on_the_way": 1, "H_moves_Å": [1.8], "film's_change": {"furthest_move": "Ga by 0.61 Å", "move_over_0.5_Å": "1 Ga", "bonds_broken": "2 Ga–O", "bonds_made": "1 Zn–O"}, "saddle": {"its_unstable_mode_moves_most": "H", "hydrogen": [{"nearest_O_Å": 1.464, "its_metals": "Ga at 1.83 Å (3 O), Ga at 2.09 Å (4 O)", "Bader_charge_e": -0.07}], "atoms_within_3.5_Å_of_the_moving_H_xyz": "H 0.00 0.00 0.00; O -0.52 0.53 1.26; Ga -1.06 -0.80 -1.26; Ga 1.52 -0.88 -1.12; Ga -0.03 -0.97 2.19; O 2.64 0.29 -0.12; O -2.19 -1.58 0.01; O 1.14 2.20 -1.48; O -2.05 0.57 -2.09; O -0.11 -1.88 -2.39; Ga 2.38 2.13 0.01; O 0.73 -2.65 1.67; Zn -1.94 1.85 1.85; O 1.33 -0.11 3.15; O 2.18 -2.63 -0.76", "imaginary_wavenumber_cm⁻¹": 1224}, "end": {"hydrogen_is": "a hydroxyl", "hydrogen": [{"nearest_O_Å": 0.969, "next_O_Å": 2.89, "between_those_O_Å": 3.8, "nearest_O's_metals": "Ga at 1.92 Å (4 O), Zn at 2.07 Å (5 O)", "Bader_charge_e": 0.57}], "trapped_electrons": {"of_the_highest_filled_level": "Ga with 3 O has 18% (and gains 0.66 e), Ga with 3 O has 16% (and gains 0.58 e)", "closest_of_those_metals": "Ga–Ga at 2.44 Å, against 2.92 in the perfect film"}}, "end_over_the_start_eV": {"r²SCAN": 0.12, "HSE06": 0.03, "DD-PBE0": 0.05, "HISS": 0.06, "HSE06, relaxed": 0.04}, "barrier_eV": {"r²SCAN": 1.21, "HSE06": 1.24, "DD-PBE0": 1.31, "HISS": 1.41, "HSE06, relaxed": 1.24}, "barrier's_range_across_methods": {"eV": 0.2, "percent_of_their_mean": 15}, "zero-point_change_eV": -0.1, "rates": {"100 °C": {"prefactor_THz": 1000.0, "log10_of_the_rate_per_second": {"r²SCAN": -1.4, "HSE06": -1.7, "DD-PBE0": -2.7, "HISS": -4.0, "HSE06, relaxed": -1.7}, "range_in_decades": 2.7, "H's_rate_over_D's": 3.8}, "250 °C": {"prefactor_THz": 320.0, "log10_of_the_rate_per_second": {"r²SCAN": 2.8, "HSE06": 2.6, "DD-PBE0": 1.9, "HISS": 0.9, "HSE06, relaxed": 2.6}, "range_in_decades": 1.9, "H's_rate_over_D's": 2.2}, "400 °C": {"prefactor_THz": 200.0, "log10_of_the_rate_per_second": {"r²SCAN": 5.2, "HSE06": 5.0, "DD-PBE0": 4.5, "HISS": 3.7, "HSE06, relaxed": 5.0}, "range_in_decades": 1.5, "H's_rate_over_D's": 1.8}}}, {"hop": "from H on metal to a hydroxyl", "saddles_on_the_way": 2, "H_moves_Å": [1.37], "film's_change": {"furthest_move": "O by 1.57 Å", "move_over_0.5_Å": "9 O and 1 Ga", "bonds_broken": "5 Ga–O", "bonds_made": "3 Ga–O and 1 Zn–O"}, "saddle": {"its_unstable_mode_moves_most": "H", "hydrogen": [{"nearest_O_Å": 1.366, "next_O_Å": 2.46, "between_those_O_Å": 2.74, "nearest_O's_metals": "Ga at 1.86 Å (4 O), Ga at 2.08 Å (6 O), Ga at 2.08 Å (5 O)", "its_metals": "Ga at 1.83 Å (4 O), Ga at 1.86 Å (3 O)", "Bader_charge_e": -0.04}], "atoms_within_3.5_Å_of_the_moving_H_xyz": "H 0.00 0.00 0.00; O -0.01 -0.92 1.01; Ga 1.28 0.24 -1.29; Ga -1.27 0.57 -1.23; Ga -0.42 0.42 2.24; O -2.45 -0.19 0.02; O -0.44 -0.48 -2.49; O 1.82 -1.55 -0.99; Ga 0.68 -2.63 0.04; O 2.38 1.43 -0.27; Ga -1.85 -1.87 1.18; O -0.78 2.15 1.84; O -1.10 -2.80 -0.39; O -1.88 -0.61 2.76; O 1.12 1.04 3.07", "imaginary_wavenumber_cm⁻¹": 1133}, "end": {"hydrogen_is": "a hydroxyl", "hydrogen": [{"nearest_O_Å": 0.979, "next_O_Å": 2.28, "between_those_O_Å": 2.74, "nearest_O's_metals": "Ga at 1.90 Å (4 O), Ga at 2.19 Å (5 O), Ga at 2.24 Å (6 O)", "Bader_charge_e": 0.51}], "trapped_electrons": {"in_a_bond_whose_level_is_mixed_with_r²SCAN's_highest_valence_state,_or_lies_under_it": "Ga with 3 O (and gains 0.65 e), Ga with 3 O (and gains 0.58 e)", "closest_of_those_metals": "Ga–Ga at 2.49 Å, against 2.92 in the perfect film"}}, "end_over_the_start_eV": {"r²SCAN": 0.69, "HSE06": 0.64, "DD-PBE0": 0.68, "HISS": 0.7, "HSE06, relaxed": 0.63}, "barrier_eV": {"r²SCAN": 1.37, "HSE06": 1.38, "DD-PBE0": 1.44, "HISS": 1.51, "HSE06, relaxed": 1.38}, "barrier's_range_across_methods": {"eV": 0.14, "percent_of_their_mean": 10}, "zero-point_change_eV": -0.07, "rates": {"100 °C": {"prefactor_THz": 680.0, "log10_of_the_rate_per_second": {"r²SCAN": -3.6, "HSE06": -3.8, "DD-PBE0": -4.7, "HISS": -5.6, "HSE06, relaxed": -3.8}, "range_in_decades": 1.9, "H's_rate_over_D's": 2.8}, "250 °C": {"prefactor_THz": 330.0, "log10_of_the_rate_per_second": {"r²SCAN": 1.3, "HSE06": 1.2, "DD-PBE0": 0.6, "HISS": 0.0, "HSE06, relaxed": 1.2}, "range_in_decades": 1.4, "H's_rate_over_D's": 1.9}, "400 °C": {"prefactor_THz": 250.0, "log10_of_the_rate_per_second": {"r²SCAN": 4.2, "HSE06": 4.1, "DD-PBE0": 3.6, "HISS": 3.1, "HSE06, relaxed": 4.1}, "range_in_decades": 1.1, "H's_rate_over_D's": 1.7}}}, {"hop": "H moves among the metals", "saddles_on_the_way": 4, "H_moves_Å": [4.03], "film's_change": {"furthest_move": "O by 1.62 Å", "move_over_0.5_Å": "9 O and 1 Zn", "bonds_broken": "4 Ga–O and 2 Zn–O", "bonds_made": "4 Ga–O and 1 Zn–O"}, "saddle": {"its_unstable_mode_moves_most": "H", "hydrogen": [{"nearest_O_Å": 2.324, "its_metals": "Ga at 1.59 Å (4 O)", "Bader_charge_e": -0.41}], "atoms_within_3.5_Å_of_the_moving_H_xyz": "H 0.00 0.00 0.00; Ga 1.28 0.58 -0.72; O -2.28 -0.06 0.46; O 1.21 1.76 1.00; O -0.09 -2.44 0.15; O 2.27 -1.05 -0.42; Ga 1.52 -1.61 1.23; Ga -1.61 -1.81 0.92; O 0.35 0.84 -2.44; Ga -0.03 2.99 0.63; Ga -0.48 -2.82 -1.63; O 2.49 -0.30 2.25; O 2.60 1.78 -1.39", "imaginary_wavenumber_cm⁻¹": 145}, "end": {"hydrogen_is": "H on metal", "hydrogen": [{"nearest_O_Å": 2.412, "its_metals": "Ga at 1.64 Å (4 O), Zn at 1.86 Å (4 O)", "Bader_charge_e": -0.46}]}, "end_over_the_start_eV": {"r²SCAN": 0.99, "HSE06": 1.1, "DD-PBE0": 1.17, "HISS": 1.24, "HSE06, relaxed": 1.09}, "barrier_eV": {"r²SCAN": 1.49, "HSE06": 1.55, "DD-PBE0": 1.59, "HISS": 1.62, "HSE06, relaxed": 1.56}, "barrier's_range_across_methods": {"eV": 0.13, "percent_of_their_mean": 8}, "zero-point_change_eV": -0.04, "other_saddles_that_slow_it": [{"over_r²SCAN's_highest_eV": {"r²SCAN": -0.05, "HSE06": -0.04, "DD-PBE0": -0.02, "HISS": 0.05}, "imaginary_wavenumber_cm⁻¹": 60, "zero-point_change_eV": -0.06, "prefactor_THz": {"100 °C": 220.0, "250 °C": 170.0, "400 °C": 160.0}}], "rates": {"100 °C": {"prefactor_THz": 150.0, "log10_of_the_rate_per_second": {"r²SCAN": -6.0, "HSE06": -6.9, "DD-PBE0": -7.5, "HISS": -8.3, "HSE06, relaxed": -6.9}, "range_in_decades": 2.3, "H's_rate_over_D's": 1.1}, "250 °C": {"prefactor_THz": 140.0, "log10_of_the_rate_per_second": {"r²SCAN": -0.3, "HSE06": -0.9, "DD-PBE0": -1.4, "HISS": -2.0, "HSE06, relaxed": -1.0}, "range_in_decades": 1.7, "H's_rate_over_D's": 1.1}, "400 °C": {"prefactor_THz": 140.0, "log10_of_the_rate_per_second": {"r²SCAN": 2.8, "HSE06": 2.4, "DD-PBE0": 2.0, "HISS": 1.5, "HSE06, relaxed": 2.3}, "range_in_decades": 1.3, "H's_rate_over_D's": 1.1}}, "notes": ["Its rates, and H's over D's (in r²SCAN), count the other saddle given too, while the barrier and the prefactor beside them are those of r²SCAN's highest alone. A height over it is from single points at both saddles, as the search left them, with spin tested only at a narrow gap. Relaxed HSE06 takes HSE06's."]}]}], "note_on_the_runs": "A run of rough relaxations has up to four, with the time of all and the steps of the longest.", "run_times": ["rough r²SCAN relaxations of a search, in our DFT code, 30 runs (174 atoms): 511 to 2,393 s each on 4 vCPUs (AMD EPYC, AMD EPYC 9755, Intel Xeon).", "rough r²SCAN bands, with their saddles and descents, in our DFT code, 21 runs (174 atoms): 677 to 11,003 s each on 4 vCPUs (AMD EPYC, Intel Xeon).", "rough r²SCAN bands, with their saddles and descents, in our DFT code, 13 runs (174 atoms): 460 to 2,682 s each on 8 vCPUs (AMD EPYC, AMD EPYC 9755).", "rough r²SCAN relaxations of a search, in our DFT code, 13 runs (174 atoms): 20 to 54 s each on one H100.", "rough r²SCAN bands, with their saddles and descents, in our DFT code, 60 runs (174 atoms): 11 to 127 s each on one H100.", "r²SCAN saddle search and single point, in our DFT code, 4 runs (174 atoms): 15 to 22 s each on one H100.", "single points in HSE06, DD-PBE0, HISS, with the search for lower states, in our DFT code, 6 runs (174 atoms): 37 to 64 s each on one H100.", "HSE06 saddle search and single point, in our DFT code, 3 runs (174 atoms): 25 to 29 s each on one H100.", "r²SCAN relaxation and single point, in our DFT code, 3 runs (174 atoms): 14 to 24 s each on one H100.", "HSE06 relaxation and single point, in our DFT code, 3 runs (174 atoms): 22 to 30 s each on one H100.", "the whole cell's rough r²SCAN force constants, by finite differences, in our DFT code, 5 runs (174 atoms): 189 to 245 s each on one H100.", "single points in r²SCAN, HSE06, DD-PBE0, HISS, with the search for lower states, in our DFT code, 2 runs (174 atoms): 42 to 45 s each on one H100."]}